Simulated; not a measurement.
{"series": "The cleavage of zinc-blende AlN", "what_changes": "the plane", "about": "These values are gathered from the members' own records, and the series may have further members that aren't given here. A pair of members is compared in the methods that have both. The methods disagree on it if two put it in opposite orders, each by more than any stated margin, and it's otherwise too close to tell if one is within that margin. Signs are counted likewise. A percentage is null where the mean size is within the margin. Agreement between methods doesn't show that they're right.", "quantities": [{"quantity": "the lowest relaxed work of separation, in J/m²", "methods_and_checks": ["The work of separation is the energy to part the crystal at a cut, per unit area, and so is the sum of the two new faces' energies. The rigid one moves the two sides apart with no atom relaxed, and the traction is its slope with the opening. r²SCAN relaxed a member in VASP 6.6.1 (a patched build), and any other functional is a single point on its structures, strained to its own lattice but for HSE06 and r²SCAN+rVV10. On the cases calculated so far, the main method missed its check against published measurements, most of them taken from abstracts or at second hand: Griffith's toughness was off by 31% (0.18 MPa√m) at the median of 37 measured planes of brittle crystals, and too low in 25, and the order was right in 92% of the pairs whose measurements differ by over 30%. The plane of lowest toughness was one that is seen to cleave most readily in 36 of 47 crystals."], "members": [{"member": "(1 1 1)", "note": "The narrow slab's relaxation reaches its held middle, whose bonds changed by up to 1.2% and whose forces reach 0.8 eV/Å. So a thicker slab may give a lower work. The narrow slab relaxed without the dipole correction, though its faces' levels differ by 1.2 eV. With it its ions would move a little, and those levels with them. The cut's two faces differ, and charge or a field can pass between them through so thin a slab. The work may then depend on its thickness. The rigid cut has no gap, as is usual for a polar cut, whose work may be much lower with a stepped cut in a larger cell than was searched. ", "r2SCAN": 6.04, "PBEsol": 5.76, "r2SCAN+rVV10": 6.44, "HSE06": 5.89}, {"member": "(1 0 0)", "note": "HSE06 ended with another total moment than r²SCAN's, so its value may be another state's. The narrow slab relaxed without the dipole correction, though its faces' levels differ by 1.8 eV. With it its ions would move a little, and those levels with them. The cut's two faces differ, and charge or a field can pass between them through so thin a slab. The work may then depend on its thickness. The rigid cut has no gap, as is usual for a polar cut, whose work may be much lower with a stepped cut in a larger cell than was searched.", "r2SCAN": 7.96, "PBEsol": 7.56, "r2SCAN+rVV10": 8.4, "HSE06": 7.69}, {"member": "(1 1 0)", "r2SCAN": 5.08, "PBEsol": 4.87, "r2SCAN+rVV10": 5.48, "HSE06": 4.89}], "agreement": {"margin": 0.03, "all methods": {"on_each_member's_sign": {"agree": 3, "disagree": 0}, "on_each_pair's_order": {"agree": 3, "disagree": 0}}, "PBEsol against r2SCAN": {"on_each_member's_sign": {"agree": 3, "disagree": 0}, "on_each_pair's_order": {"agree": 3, "disagree": 0}, "mean_difference": -0.297, "mean_absolute_difference_as_percent_of_the_mean_size": 4.7, "mean_absolute_difference_in_changes_between_members_as_percent_of_their_mean_size": 6.6}, "r2SCAN+rVV10 against r2SCAN": {"on_each_member's_sign": {"agree": 3, "disagree": 0}, "on_each_pair's_order": {"agree": 3, "disagree": 0}, "mean_difference": 0.413, "mean_absolute_difference_as_percent_of_the_mean_size": 6.5, "mean_absolute_difference_in_changes_between_members_as_percent_of_their_mean_size": 1.4}, "HSE06 against r2SCAN": {"on_each_member's_sign": {"agree": 3, "disagree": 0}, "on_each_pair's_order": {"agree": 3, "disagree": 0}, "mean_difference": -0.203, "mean_absolute_difference_as_percent_of_the_mean_size": 3.2, "mean_absolute_difference_in_changes_between_members_as_percent_of_their_mean_size": 4.2}}}, {"quantity": "the rigid work of separation, in J/m²", "methods_and_checks": ["The work of separation is the energy to part the crystal at a cut, per unit area, and so is the sum of the two new faces' energies. The rigid one moves the two sides apart with no atom relaxed, and the traction is its slope with the opening. r²SCAN relaxed a member in VASP 6.6.1 (a patched build), and any other functional is a single point on its structures, strained to its own lattice but for HSE06 and r²SCAN+rVV10. On the cases calculated so far, the main method missed its check against published measurements, most of them taken from abstracts or at second hand: Griffith's toughness was off by 31% (0.18 MPa√m) at the median of 37 measured planes of brittle crystals, and too low in 25, and the order was right in 92% of the pairs whose measurements differ by over 30%. The plane of lowest toughness was one that is seen to cleave most readily in 36 of 47 crystals."], "members": [{"member": "(1 1 1)", "note": "The narrow slab's relaxation reaches its held middle, whose bonds changed by up to 1.2% and whose forces reach 0.8 eV/Å. So a thicker slab may give a lower work. The narrow slab relaxed without the dipole correction, though its faces' levels differ by 1.2 eV. With it its ions would move a little, and those levels with them. The cut's two faces differ, and charge or a field can pass between them through so thin a slab. The work may then depend on its thickness. The rigid cut has no gap, as is usual for a polar cut, whose work may be much lower with a stepped cut in a larger cell than was searched. ", "r2SCAN": 8.28, "PBEsol": 8.06, "r2SCAN+rVV10": 8.64}, {"member": "(1 0 0)", "note": "HSE06 ended with another total moment than r²SCAN's, so its value may be another state's. The narrow slab relaxed without the dipole correction, though its faces' levels differ by 1.8 eV. With it its ions would move a little, and those levels with them. The cut's two faces differ, and charge or a field can pass between them through so thin a slab. The work may then depend on its thickness. The rigid cut has no gap, as is usual for a polar cut, whose work may be much lower with a stepped cut in a larger cell than was searched.", "r2SCAN": 11.72, "PBEsol": 11.52, "r2SCAN+rVV10": 12.14}, {"member": "(1 1 0)", "r2SCAN": 6.28, "PBEsol": 5.97, "r2SCAN+rVV10": 6.66}], "agreement": {"margin": 0.03, "all methods": {"on_each_member's_sign": {"agree": 3, "disagree": 0}, "on_each_pair's_order": {"agree": 3, "disagree": 0}}, "PBEsol against r2SCAN": {"on_each_member's_sign": {"agree": 3, "disagree": 0}, "on_each_pair's_order": {"agree": 3, "disagree": 0}, "mean_difference": -0.243, "mean_absolute_difference_as_percent_of_the_mean_size": 2.8, "mean_absolute_difference_in_changes_between_members_as_percent_of_their_mean_size": 2.0}, "r2SCAN+rVV10 against r2SCAN": {"on_each_member's_sign": {"agree": 3, "disagree": 0}, "on_each_pair's_order": {"agree": 3, "disagree": 0}, "mean_difference": 0.387, "mean_absolute_difference_as_percent_of_the_mean_size": 4.4, "mean_absolute_difference_in_changes_between_members_as_percent_of_their_mean_size": 1.1}}}, {"quantity": "the peak of the rigid traction, in GPa", "methods_and_checks": ["The work of separation is the energy to part the crystal at a cut, per unit area, and so is the sum of the two new faces' energies. The rigid one moves the two sides apart with no atom relaxed, and the traction is its slope with the opening. r²SCAN relaxed a member in VASP 6.6.1 (a patched build), and any other functional is a single point on its structures, strained to its own lattice but for HSE06 and r²SCAN+rVV10. On the cases calculated so far, the main method missed its check against published measurements, most of them taken from abstracts or at second hand: Griffith's toughness was off by 31% (0.18 MPa√m) at the median of 37 measured planes of brittle crystals, and too low in 25, and the order was right in 92% of the pairs whose measurements differ by over 30%. The plane of lowest toughness was one that is seen to cleave most readily in 36 of 47 crystals."], "members": [{"member": "(1 1 1)", "note": "The narrow slab's relaxation reaches its held middle, whose bonds changed by up to 1.2% and whose forces reach 0.8 eV/Å. So a thicker slab may give a lower work. The narrow slab relaxed without the dipole correction, though its faces' levels differ by 1.2 eV. With it its ions would move a little, and those levels with them. The cut's two faces differ, and charge or a field can pass between them through so thin a slab. The work may then depend on its thickness. The rigid cut has no gap, as is usual for a polar cut, whose work may be much lower with a stepped cut in a larger cell than was searched. ", "r2SCAN": 55.9, "PBEsol": 52.5, "r2SCAN+rVV10": 56.6}, {"member": "(1 0 0)", "note": "HSE06 ended with another total moment than r²SCAN's, so its value may be another state's. The narrow slab relaxed without the dipole correction, though its faces' levels differ by 1.8 eV. With it its ions would move a little, and those levels with them. The cut's two faces differ, and charge or a field can pass between them through so thin a slab. The work may then depend on its thickness. The rigid cut has no gap, as is usual for a polar cut, whose work may be much lower with a stepped cut in a larger cell than was searched.", "r2SCAN": 91.8, "PBEsol": 82.8, "r2SCAN+rVV10": 92.2}, {"member": "(1 1 0)", "r2SCAN": 45.8, "PBEsol": 43.3, "r2SCAN+rVV10": 46.6}], "agreement": {"margin": 0.3, "all methods": {"on_each_member's_sign": {"agree": 3, "disagree": 0}, "on_each_pair's_order": {"agree": 3, "disagree": 0}}, "PBEsol against r2SCAN": {"on_each_member's_sign": {"agree": 3, "disagree": 0}, "on_each_pair's_order": {"agree": 3, "disagree": 0}, "mean_difference": -4.97, "mean_absolute_difference_as_percent_of_the_mean_size": 7.7, "mean_absolute_difference_in_changes_between_members_as_percent_of_their_mean_size": 14.1}, "r2SCAN+rVV10 against r2SCAN": {"on_each_member's_sign": {"agree": 3, "disagree": 0}, "on_each_pair's_order": {"agree": 3, "disagree": 0}, "mean_difference": 0.633, "mean_absolute_difference_as_percent_of_the_mean_size": 1.0, "mean_absolute_difference_in_changes_between_members_as_percent_of_their_mean_size": 0.9}}}, {"quantity": "Griffith's toughness at its least, in MPa√m", "methods_and_checks": ["The work of separation is the energy to part the crystal at a cut, per unit area, and so is the sum of the two new faces' energies. The rigid one moves the two sides apart with no atom relaxed, and the traction is its slope with the opening. r²SCAN relaxed a member in VASP 6.6.1 (a patched build), and any other functional is a single point on its structures, strained to its own lattice but for HSE06 and r²SCAN+rVV10. On the cases calculated so far, the main method missed its check against published measurements, most of them taken from abstracts or at second hand: Griffith's toughness was off by 31% (0.18 MPa√m) at the median of 37 measured planes of brittle crystals, and too low in 25, and the order was right in 92% of the pairs whose measurements differ by over 30%. The plane of lowest toughness was one that is seen to cleave most readily in 36 of 47 crystals."], "members": [{"member": "(1 1 1)", "note": "The narrow slab's relaxation reaches its held middle, whose bonds changed by up to 1.2% and whose forces reach 0.8 eV/Å. So a thicker slab may give a lower work. The narrow slab relaxed without the dipole correction, though its faces' levels differ by 1.2 eV. With it its ions would move a little, and those levels with them. The cut's two faces differ, and charge or a field can pass between them through so thin a slab. The work may then depend on its thickness. The rigid cut has no gap, as is usual for a polar cut, whose work may be much lower with a stepped cut in a larger cell than was searched. ", "r2SCAN": 1.48}, {"member": "(1 0 0)", "note": "HSE06 ended with another total moment than r²SCAN's, so its value may be another state's. The narrow slab relaxed without the dipole correction, though its faces' levels differ by 1.8 eV. With it its ions would move a little, and those levels with them. The cut's two faces differ, and charge or a field can pass between them through so thin a slab. The work may then depend on its thickness. The rigid cut has no gap, as is usual for a polar cut, whose work may be much lower with a stepped cut in a larger cell than was searched.", "r2SCAN": 1.57}, {"member": "(1 1 0)", "r2SCAN": 1.26}]}]}